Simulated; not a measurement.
{"formula": "La2AuGaAl6", "space_group": "P4mm", "property": "Bader charges", "method": {"name": "r²SCAN, with Bader's analysis of the density", "program": "our DFT code", "known_error": "In our tests on over 100 crystals, our DFT code's and VASP's mean charges of an element differed by 0.01 e in the median, and by about 0.3 e at most, in perchlorates, where our DFT code's match a calculation with all the electrons."}, "notes": ["Sites are numbered by element in the order of the structure's list, and are given only where an element's atoms differ by 0.05 e or more.", "A Bader charge is not an oxidation state: in a salt it's usually smaller, and in an alloy it also counts how the atoms share the space.", "Our own script averages the atoms' charges, and gives any maximum of the density on a bond between two like atoms of a non-metal or metalloid to those atoms.", "Electrons between the atoms, as in an electride, count as an atom's unless the density has a maximum there.", "The values leave out spin–orbit coupling."], "structure": {"cell": {"a": 4.352, "c": 10.964}, "sites": [["La", "1a", 0, 0, 0], ["La", "1b", 0.5, 0.5, 0.4956], ["Au", "1a", 0, 0, 0.6219], ["Ga", "1b", 0.5, 0.5, 0.1172], ["Al", "1a", 0, 0, 0.3924], ["Al", "1b", 0.5, 0.5, 0.8889], ["Al", "2c", 0.5, 0, 0.2505], ["Al", "2c", 0.5, 0, 0.7477]], "relaxed_in": "r²SCAN", "starting_structure": "a guess, made by putting other elements into another crystal's structure, and relaxing or resizing it with learned potentials"}, "values": {"mean_charges_e": {"La": 1.42, "Au": -3.06, "Ga": -2.04, "Al": 0.38}, "charges_of_unlike_sites_e": {"La1": 1.37, "La2": 1.46, "Al1": 0.17, "Al2": -0.46, "Al3": 0.32, "Al4": 0.96}, "mean_basin_volumes_Å3": {"La": 23.2, "Au": 34.9, "Ga": 28.7, "Al": 16.3}}, "ground_state": {"method": "r²SCAN", "program": "our DFT code", "energy_above_hull_meV_per_atom": 0, "magnetic_order": "none"}, "run_times": {"this_property": ["Our DFT code, r²SCAN single point with Bader charges (10 atoms, 432 k-points): 33 s on 4 vCPUs (AMD EPYC)."]}}